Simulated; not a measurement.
{"reaction": "RuF5 + SiCl4 → RuClF4 + SiCl3F", "what": "Exchange of ligands in the gas: F on Ru changes places with Cl on the Si of SiCl4.", "about": "One reaction of two uncharged molecules in the gas. The first is a precursor for atomic layer or chemical vapour deposition, a fragment of one or the product of its earlier exchanges, and the other a co-reactant, etchant, by-product or radical that it may meet. Such reactions run where doses overlap, and are only analogues of those on a surface. The reaction was listed by rule, so the same pair may react faster in another way, and its molecules may never have been made. Each is taken as a monomer, though some, such as BH3 and many of Al's, dimerise. Formulas show which atoms are joined, and no multiple bonds.", "method": {"program": "PySCF 2.15.1, in Gaussian basis sets with density fitting. Elements beyond Kr have scalar-relativistic core potentials, and lighter ones no relativity.", "search": "The learned potential OrbMol-v2 searched each molecule's shapes, conformers and spins. It sought the path from random guesses with the bonds half made, and by drawing the free molecules together, and followed each saddle down on both sides. Isomers of one complex are taken to interconvert freely.", "structures": "The lowest few forms of each molecule and the lowest path's saddles were relaxed in ωB97X-D3(BJ), in def2-TZVP with def2-SVP on C and H. So were that path's intermediates, and the reactants' complex and the deepest one where the potential binds them by over 34 kJ/mol, in one whole spin. That functional also gave the harmonic vibrations (by finite differences), the dipoles, the Mayer bond orders and the Hirshfeld charges, whose free atoms are spherical, spin-restricted Hartree–Fock ones.", "energies": "Single points on those structures in def2-TZVPD, with no counterpoise correction. ωB97M-V is the main method, and each molecule has the spin that is lowest in it. Open shells are unrestricted, and so is a singlet saddle, pair's complex or molecule with a partly filled d shell, where ωB97X-D3(BJ) finds that lower. Those states were tested for stability only in that functional, from which the others start. The d⁰ molecules of Cr, Ru and Os were tested too, unless a doubt says otherwise, but are taken as open shells only where all four functionals prefer that by 8 kJ/mol or more, since exact exchange favours it. Other singlet molecules are restricted and untested. r²SCAN has no exact exchange, and usually puts barriers too low. Spin–orbit coupling is left out, but for the levels of free O, OH and halogen atoms, which are from separate first-order PBE0 runs in our DFT code.", "CCSD(T)": "On restricted Hartree–Fock orbitals with a frozen core, in def2-TZVPP, plus MP2's change on going to def2-QZVPP. It isn't extrapolated to a complete basis. Transition metals' outer s and p shells, and the d shells of Ga to Br and In to I, are correlated in these valence bases with no counterpoise correction, which overbinds their saddles and complexes (by up to 26 kJ/mol, or 39%, in a few tests in MP2).", "thermal_terms": "Ideal gases at 1 bar, of rigid rotors with unscaled harmonic vibrations, each in one conformer. The entropy of modes under about 100 cm⁻¹ is damped by Grimme's formula. All the methods share these terms.", "rates": "Transition-state theory from the free reactants over each saddle, with Eckart's tunnelling. That is in series with their meeting, as hard spheres 5 Å across, and with the products' parting, by detailed balance with such a meeting (or for a single product, with its falling apart at kT/h). They're forward rates, in the limit of high pressure, with any complex in a steady state. An error of 10 kJ/mol changes one eightfold at 300 °C. The shared entropies' error can be tenfold too, and isn't in the spread."}, "known_errors": ["Against measurements on small molecules, ωB97M-V missed three of our five marks. Its reaction enthalpies are off by 7 kJ/mol on average (8%) in 27 cases with no transition metal, which passed, and by 20 (24%) in 14 with one, which missed. Its 16 rates of abstraction are off threefold on average, which passed. Its 12 other rates are off twentyfold, and their changes between like cases by 106%, which missed. The worst are its only two of transition metals: Ti(NMe2)4 with NH3 is ten million times too slow, for no known reason, and Fe(CO)4 with H2, which changes spin, 20,000 times too fast. Its 20 activation energies are off by 7 kJ/mol (42%), which missed. In that order CCSD(T), which lacks that Ti case, is off by 6%, 16%, elevenfold, eightfold and 21%. Four more cases have no calculated rate. Nearly all the rates are of silanes and germanes, and none is of Mo, W, Ru, Rh or Ir, nor of an exchange between centres, a silylation, an addition to an oxo or a transfer of O.", "In 47 random cases with a rate, most of them small, a separate search from other random starts gave one over ten times higher in 1 (2%), by 300,000 times, and over ten times lower in 2.", "DFT refines only the potential's lowest saddle for a stage, unless that fails. "], "molecules": {"RuF5": {"spin": "quartet", "reacting_bonds": ["Ru–F 1.83 Å, order 0.89"], "charges_e": ["Ru +1.02"], "dipole_D": 0.68, "symmetry_number": 4}, "SiCl4": {"spin": "singlet", "reacting_bonds": ["Si–Cl 2.02 Å, order 1.25"], "charges_e": ["Si +0.34"], "dipole_D": 0.01, "symmetry_number": 12}, "RuClF4": {"spin": "quartet", "reacting_bonds": ["Ru–Cl 2.14 Å, order 1.23"], "charges_e": ["Ru +0.91"], "dipole_D": 0.94, "symmetry_number": 4}, "SiCl3F": {"spin": "singlet", "reacting_bonds": ["Si–F 1.58 Å, order 1.18"], "charges_e": ["Si +0.42"], "dipole_D": 0.54, "symmetry_number": 3}}, "reaction_enthalpy_at_298_K_kJ_mol": {"ωB97M-V": -111.4, "PW6B95-D3(BJ)": -117.5, "PBE0-D3(BJ)": -110.5, "r²SCAN-D4": -111.2, "CCSD(T)": -126.0, "range": "15.5 kJ/mol, 13% of their mean size", "signs": "agree"}, "of_which_zero_point_kJ_mol": 0.9, "reaction_entropy_at_298_K_J_mol_K": 8.8, "ωB97M-V_reaction_free_energy_at_1_bar_kJ_mol": {"100 °C": -114.7, "200 °C": -115.7, "300 °C": -116.6, "400 °C": -117.5}, "paths": [{"whole_spin": "quartet", "tries": 216, "path": "The lowest found. A lower one may exist.", "stages": [{"saddle_between": "the reactants' complex and the products' complex, by descents in DFT", "imaginary_mode_cm-1": "80i", "enthalpy_over_the_free_reactants_at_298_K_kJ_mol": {"ωB97M-V": -34.5, "PW6B95-D3(BJ)": -36.1, "PBE0-D3(BJ)": -29.9, "r²SCAN-D4": -39.5, "range": "9.6 kJ/mol, 27% of their mean size", "signs": "agree"}, "of_which_zero_point_kJ_mol": 3.7, "entropy_at_298_K_J_mol_K": -175.1, "parting": ["Ru–F 2.02 Å, order 0.37", "Si–Cl 2.39 Å, order 0.57"], "forming": ["Ru–Cl 2.32 Å, order 0.78", "Si–F 1.81 Å, order 0.63"], "charge_on_the_first_reactants_atoms_e": -0.05, "spin_on_them": 2.94, "structure_Å": "Ru 0.00 0.00 0.00; F -0.68 0.80 -1.49; F -1.11 -1.40 -0.16; F 1.38 -0.69 -0.96; F 0.72 -0.65 1.55; F 1.04 1.70 0.36; Cl -0.15 4.05 -0.55; Si 0.23 3.09 1.18; Cl 2.02 3.48 2.06; Cl -1.39 1.34 1.29; Cl -0.98 4.01 2.57"}], "lowest_complexes_found": [{"what": "the products' complex", "enthalpy_over_the_free_reactants_at_298_K_kJ_mol": {"ωB97M-V": -157.0, "PW6B95-D3(BJ)": -158.1, "PBE0-D3(BJ)": -147.2, "r²SCAN-D4": -158.4, "range": "11.2 kJ/mol, 7% of their mean size", "signs": "agree"}, "entropy_at_298_K_J_mol_K": -151.5, "parting": ["Ru–F 2.29 Å, order 0.16", "Si–Cl 5.67 Å, order 0.00"], "forming": ["Ru–Cl 2.15 Å, order 1.22", "Si–F 1.63 Å, order 0.93"], "charge_on_the_first_reactants_atoms_e": -0.25, "spin_on_them": 2.83}, {"what": "the reactants' complex", "enthalpy_over_the_free_reactants_at_298_K_kJ_mol": {"ωB97M-V": -66.0, "PW6B95-D3(BJ)": -64.6, "PBE0-D3(BJ)": -61.8, "r²SCAN-D4": -70.1, "range": "8.3 kJ/mol, 13% of their mean size", "signs": "agree"}, "entropy_at_298_K_J_mol_K": -153.0, "parting": ["Ru–F 1.84 Å, order 0.82", "Si–Cl 2.10 Å, order 0.95"], "forming": ["Ru–Cl 2.52 Å, order 0.49", "Si–F 3.11 Å, order 0.02"], "charge_on_the_first_reactants_atoms_e": -0.25, "spin_on_them": 3.0}]}], "rates": {"°C": [100, 200, 300, 400], "log10_rate_constant_cm3_per_molecule_and_s": {"ωB97M-V": [-10.8, -11.7, -12.2, -12.6], "PW6B95-D3(BJ)": [-10.6, -11.5, -12.1, -12.5], "PBE0-D3(BJ)": [-11.5, -12.2, -12.7, -13.0], "r²SCAN-D4": [-10.2, -11.1, -11.8, -12.2], "range": [1.3, 1.1, 0.9, 0.8]}, "ωB97M-V_log10_chance_per_collision": [-1.2, -2.1, -2.7, -3.1], "ωB97M-V_limited_at_300_°C_by": "a saddle", "ωB97M-V_tunnelling_factor_at_the_highest_saddle": [1.0, 1.0, 1.0, 1.0]}, "doubts": ["Some of these results are doubtful; see the notes after them."], "notes_on_the_results": {"doubts": ["Its highest saddle lies below the free reactants in electronic energy, where transition-state theory overstates the rate. No barrier was sought on the way into the complex before it."]}, "run_times": ["search over shapes, conformers and spins, with the learned potential OrbMol-v2, 4 runs (5 to 6 atoms): 10 to 32 s each on 4 vCPUs (AMD EPYC, Intel Xeon).", "ωB97X-D3(BJ) relaxations and vibrations, and single points in four functionals, in PySCF, 2 runs (6 atoms): 4,537 to 6,607 s each on 16 vCPUs (AMD EPYC).", "ωB97X-D3(BJ) relaxations and vibrations, and single points in four functionals, in PySCF, 2 runs (5 atoms): 98 to 105 s each on 8 vCPUs (AMD EPYC).", "search for a reaction's path, with the learned potential OrbMol-v2, 2 runs (11 atoms): 218 to 411 s each on 16 vCPUs (AMD EPYC).", "ωB97X-D3(BJ) saddle search and vibrations, and single points in four functionals, in PySCF (11 atoms): 7,563 s on 16 vCPUs (AMD EPYC).", "ωB97X-D3(BJ) relaxation of a complex, its vibrations, and single points in four functionals, in PySCF, 2 runs (11 atoms): 3,185 to 3,336 s each on 16 vCPUs (AMD EPYC).", "CCSD(T) in a triple-zeta basis, and MP2 in that and a quadruple-zeta one, in PySCF, 2 runs (6 atoms): 1,750 to 3,148 s each on 16 vCPUs (AMD EPYC).", "CCSD(T) in a triple-zeta basis, and MP2 in that and a quadruple-zeta one, in PySCF, 2 runs (5 atoms): 164 to 212 s each on 8 vCPUs (AMD EPYC)."]}